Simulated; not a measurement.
{"subject": "Diffusion of Al along the Σ11 (113)[1-10] symmetric tilt boundary of Cu (fcc)", "series": ["Solutes and the host's own atoms diffusing along the Σ11 (113)[1-10] symmetric tilt boundary of Cu (fcc), in which the moving element changes", "Diffusion of Al along grain boundaries of Cu (fcc), in which the boundary changes", "Diffusion of Al along the Σ11 (113)[1-10] symmetric tilt boundary of metals, in which the host changes"], "method": "Plane-wave PAW r²SCAN, at a cutoff of 450 eV, with no spin–orbit coupling, zero-point energy, tunnelling or entropy. The periodic cell has 176 sites and one defect, 9.8 Å from its images. Its size is fixed, as are the atoms at its second boundary, 12.0 Å away. The perfect crystal's cell has 108 sites, and meshes that are about as dense. A learned potential proposed the defect's forms and the hops between them, some of several atoms at once, within about 4.5 Å of the boundary. An optimiser of ours then relaxed on r²SCAN's forces the forms that might be lowest, and the forms and saddles of the lowest routes, aiming at 0.03 eV/Å, on 4 k-points and with a Gaussian smearing of 0.25 eV. Those runs had no spin. It passed by those of the host's hops that the potential, corrected by the case's DFT results, put about 0.3 eV or more under their route's top. For some lesser hop it found only a path that stays under the route's top, and no saddle. Hops in which atoms pass from site to site in a ring round the cell were left out. Each relaxed hop was traced from end to end, in steps that move no atom by more than about 1 Å, so a short one may have no points but its ends and its top. No frequencies were calculated. Each energy is a single point on 30 k-points, with a search for lower electronic states, extrapolated from a smearing of 0.15 eV. There the program solves a few k-points and interpolates to the rest, and the search's trials take a coarser mesh. The other methods are such single points on r²SCAN's deciding structures, on 30 k-points, scaled to their own volume of Cu: PBEsol (360 eV, lengths × 0.9964) and RPBE (360 eV, lengths × 1.0269). Lengths, charges and moments are r²SCAN's. A route is a chain of hops that carries Al on without end, at least partly along the named direction, and its migration barrier is its highest point over that defect's lowest form. A guest and its vacancy or extra atom travel together, within about half the cell's width, so routes on which they part are left out. Each activation energy counts from the lowest state in its own cell, so where the boundary binds the mover it can have a higher one than the crystal and still carry more. An activation energy adds the cost of forming that defect from the lowest state of Al in the same cell, with the host's atoms taken from or given to the perfect crystal.", "known_errors": "In random cases without a gap, a second search, twice as hard and on another potential, changed the easiest direction's value by 0.03 eV on average (2% of the mean value), and by over 0.1 eV in 4 of 32, and the other direction's by 0.02 eV on average (1% of the mean value), and by over 0.1 eV in 3 of 32. In tests, mostly of metals' grain boundaries, a new search in a cell of about twice the area changed the easiest direction's value by 0.15 eV on average (8% of the mean value), and by over 0.1 eV in 7 of 12, and the other direction's by 0.13 eV on average (6% of the mean value), and by over 0.1 eV in 3 of 11. One ordered boundary or interface at 0 K isn't a real one, which is more disordered and has many routes.", "lab_check": "This sort missed its lab check, of activation energies in metals. Differences between guests in one metal were off by 0.41 eV, or 148% of their measured size. Differences between metals' self-diffusion were off by 0.50 eV, or 54% of their measured size. Most guests' measurements are of the triple product, which includes segregation, and were compared with the route's top over the guest in the perfect crystal. The median of three of our higher-energy boundaries stood for a polycrystal. Each was taken in its easiest direction, though a real polycrystal needs the harder ones too.", "clean_boundary": {"method": "r²SCAN", "crystal": "fcc", "sigma": 11, "disorientation_deg": 50.48, "energy_J_m2": 0.348, "excess_volume_A": 0.14, "work_of_separation_J_m2": 3.36, "roomiest_hole_radius_A": 1.92, "roomiest_hole_radius_in_the_bulk_A": 1.79, "repeat_in_coincidence_cells": 1, "found_by": "A search of 2,376 trials on interatomic potentials, ranked by the learned PET-MAD, varied the grains' slide, the boundary's number of atoms and its repeat, at the crystal's composition. r²SCAN relaxed the lowest candidates, and this is the lowest of those that ended soundly, or the simplest that ties with it."}, "in_the_perfect_crystal": [{"defect": "Al on a site", "searched": {"PET-MAD": {"starts": 5, "forms": 1}, "r²SCAN": {"forms": 1}}, "forms": [{"form": "A", "Al": {"neighbours_A": {"Cu": [2.54, 2.54, 2.54, 2.54, 2.54, 2.54, 2.54, 2.55, 2.55, 2.55, 2.55, 2.55]}, "next_atom_beyond_those_A": 3.58, "Voronoi_volume_A3": 11.7, "from_the_nearest_Cu_site_A": 0.0, "Bader_charge_e": 1.75}, "over_the_lowest_form_eV": {"r²SCAN": 0.0}}], "lowest_form_over_the_lowest_state_of_Al_here_eV": {"r²SCAN": 0.0, "PBEsol": 0.0, "RPBE": 0.0}}, {"defect": "Al in place of Cu, with one Cu vacancy", "searched": {"PET-MAD": {"starts": 20, "forms": 8, "paths": 22}, "r²SCAN": {"forms": 8, "paths": 2, "further_tops_looked_at": 5}}, "forms": [{"form": "A", "Al": {"neighbours_A": {"Cu": [2.51, 2.51, 2.51, 2.51, 2.53, 2.53, 2.57, 2.57, 2.57, 2.57, 2.6]}, "next_atom_beyond_those_A": 3.49, "Voronoi_volume_A3": 12.6, "from_the_nearest_Cu_site_A": 0.07, "Bader_charge_e": 1.7}, "emptiest_Cu_site_before_it_was_emptied": {"neighbours_A": {"Cu": [2.53, 2.53, 2.53, 2.53, 2.53, 2.53, 2.53, 2.53, 2.53, 2.53, 2.53, 2.53]}, "next_atom_beyond_those_A": 3.58, "Voronoi_volume_A3": 11.4}, "nearest_atom_to_that_site_now_A": 2.46, "Al_to_that_A": 2.46, "over_the_lowest_form_eV": {"r²SCAN": 0.0}}, {"form": "B", "Al": {"neighbours_A": {"Cu": [2.54, 2.54, 2.54, 2.54, 2.54, 2.54, 2.54, 2.54, 2.55, 2.55, 2.55, 2.55]}, "next_atom_beyond_those_A": 3.58, "Voronoi_volume_A3": 11.6, "from_the_nearest_Cu_site_A": 0.02, "Bader_charge_e": 1.76}, "emptiest_Cu_site_before_it_was_emptied": {"neighbours_A": {"Cu": [2.53, 2.53, 2.53, 2.53, 2.53, 2.53, 2.53, 2.53, 2.53, 2.53, 2.53, 2.53]}, "next_atom_beyond_those_A": 3.58, "Voronoi_volume_A3": 11.4}, "nearest_atom_to_that_site_now_A": 2.49, "Al_to_that_A": 3.56, "over_the_lowest_form_eV": {"r²SCAN": 0.02}}], "lowest_form_over_the_lowest_state_of_Al_here_eV": {"r²SCAN": 1.13, "PBEsol": 1.2, "RPBE": 0.98}, "main_hops": [{"hop": 1, "between_forms": ["A", "A"], "atoms_that_move_A": [["Al", 2.38]], "Al_at_the_top": {"neighbours_A": {"Cu": [2.35, 2.35, 2.35, 2.35, 2.73, 2.73, 2.73, 2.73]}, "next_atom_beyond_those_A": 3.31, "Voronoi_volume_A3": 14.5, "Bader_charge_e": 1.72}, "top_over_its_two_ends_eV": {"r²SCAN": [0.68, 0.68]}, "top_over_the_lowest_form_eV": {"r²SCAN": 0.68}}, {"hop": 2, "between_forms": ["A", "B"], "atoms_that_move_A": [["Cu", 2.46]], "Cu_at_the_top": {"neighbours_A": {"Cu": [2.33, 2.34, 2.35, 2.35, 2.7, 2.72, 2.74], "Al": [2.7]}, "next_atom_beyond_those_A": 3.3, "Voronoi_volume_A3": 14.4, "Bader_charge_e": 0.02}, "top_over_its_two_ends_eV": {"r²SCAN": [0.76, 0.74]}, "top_over_the_lowest_form_eV": {"r²SCAN": 0.76}}], "lowest_route_in_any_direction": {"hops_in_a_repeat": 7, "repeat_A": 2.53, "highest_hop": 2, "migration_barrier_eV": {"r²SCAN": 0.76, "PBEsol": 0.78, "RPBE": 0.65}}}, {"defect": "Al as an interstitial, or on a site beside an interstitial Cu atom", "not_calculated": "The learned potential put this defect's forms, and any routes that it found, over 1 eV above another's."}], "at_the_boundary": [{"defect": "Al on a site", "searched": {"PET-MAD": {"starts": 21, "forms": 5}, "r²SCAN": {"forms": 4}}, "forms": [{"form": "A", "Al": {"height_A": 0.0, "neighbours_A": {"Cu": [2.54, 2.55, 2.58, 2.58, 2.58, 2.58, 2.58, 2.58, 2.61, 2.61, 2.61, 2.61]}, "next_atom_beyond_those_A": 3.59, "Voronoi_volume_A3": 12.4, "from_the_nearest_Cu_site_A": 0.03, "Bader_charge_e": 1.63}, "over_the_lowest_form_eV": {"r²SCAN": 0.0}}, {"form": "B", "Al": {"height_A": 2.2, "neighbours_A": {"Cu": [2.51, 2.53, 2.53, 2.54, 2.54, 2.56, 2.56, 2.56, 2.56, 2.57, 2.58, 2.58]}, "next_atom_beyond_those_A": 3.54, "Voronoi_volume_A3": 11.8, "from_the_nearest_Cu_site_A": 0.02, "Bader_charge_e": 1.72}, "over_the_lowest_form_eV": {"r²SCAN": 0.08}}, {"form": "C", "Al": {"height_A": 1.18, "neighbours_A": {"Cu": [2.41, 2.51, 2.53, 2.53, 2.53, 2.53, 2.56, 2.56, 2.58, 2.6, 2.6]}, "next_atom_beyond_those_A": 3.47, "Voronoi_volume_A3": 12.1, "from_the_nearest_Cu_site_A": 0.02, "Bader_charge_e": 1.69}, "over_the_lowest_form_eV": {"r²SCAN": 0.09}}], "lowest_form_over_the_lowest_state_of_Al_here_eV": {"r²SCAN": 0.0, "PBEsol": 0.0, "RPBE": 0.0}}, {"defect": "Al in place of Cu, with one Cu vacancy", "searched": {"PET-MAD": {"starts": 142, "forms": 111, "paths": 222}, "r²SCAN": {"forms": 19, "paths": 13, "further_tops_looked_at": 13}}, "forms": [{"form": "A", "Al": {"height_A": 0.0, "neighbours_A": {"Cu": [2.54, 2.55, 2.56, 2.57, 2.57, 2.57, 2.57, 2.58, 2.61, 2.62, 2.62, 2.63]}, "next_atom_beyond_those_A": 3.52, "Voronoi_volume_A3": 12.4, "from_the_nearest_Cu_site_A": 0.04, "Bader_charge_e": 1.64}, "emptiest_Cu_site_before_it_was_emptied": {"height_A": 1.19, "neighbours_A": {"Cu": [2.39, 2.49, 2.51, 2.51, 2.51, 2.51, 2.53, 2.53, 2.57, 2.59, 2.59]}, "next_atom_beyond_those_A": 3.48, "Voronoi_volume_A3": 11.8}, "nearest_atom_to_that_site_now_A": 2.2, "Al_to_that_A": 3.56, "over_the_lowest_form_eV": {"r²SCAN": 0.0}}, {"form": "B", "Al": {"height_A": 0.89, "neighbours_A": {"Cu": [2.51, 2.53, 2.53, 2.56, 2.56, 2.6, 2.6, 2.62, 2.73, 2.73]}, "next_atom_beyond_those_A": 3.23, "Voronoi_volume_A3": 14.4, "from_the_nearest_Cu_site_A": 0.3, "Bader_charge_e": 1.52}, "emptiest_Cu_site_before_it_was_emptied": {"height_A": 1.19, "neighbours_A": {"Cu": [2.39, 2.49, 2.51, 2.51, 2.51, 2.51, 2.53, 2.53, 2.57, 2.59, 2.59]}, "next_atom_beyond_those_A": 3.48, "Voronoi_volume_A3": 11.8}, "nearest_atom_to_that_site_now_A": 2.09, "Al_to_that_A": 2.09, "over_the_lowest_form_eV": {"r²SCAN": 0.01}}, {"form": "C", "Al": {"height_A": 0.03, "neighbours_A": {"Cu": [2.53, 2.53, 2.54, 2.55, 2.55, 2.57, 2.58, 2.6, 2.6, 2.62, 2.62]}, "next_atom_beyond_those_A": 3.55, "Voronoi_volume_A3": 13.1, "from_the_nearest_Cu_site_A": 0.05, "Bader_charge_e": 1.58}, "emptiest_Cu_site_before_it_was_emptied": {"height_A": 1.19, "neighbours_A": {"Cu": [2.39, 2.49, 2.51, 2.51, 2.51, 2.51, 2.53, 2.53, 2.57, 2.59, 2.59]}, "next_atom_beyond_those_A": 3.48, "Voronoi_volume_A3": 11.8}, "nearest_atom_to_that_site_now_A": 2.26, "Al_to_that_A": 2.53, "over_the_lowest_form_eV": {"r²SCAN": 0.02}}, {"form": "D", "Al": {"height_A": 1.17, "neighbours_A": {"Cu": [2.39, 2.48, 2.49, 2.5, 2.56, 2.57, 2.57, 2.58, 2.64, 2.65]}, "next_atom_beyond_those_A": 3.26, "Voronoi_volume_A3": 13.2, "from_the_nearest_Cu_site_A": 0.13, "Bader_charge_e": 1.65}, "emptiest_Cu_site_before_it_was_emptied": {"height_A": 1.19, "neighbours_A": {"Cu": [2.39, 2.49, 2.51, 2.51, 2.51, 2.51, 2.53, 2.53, 2.57, 2.59, 2.59]}, "next_atom_beyond_those_A": 3.48, "Voronoi_volume_A3": 11.8}, "nearest_atom_to_that_site_now_A": 2.21, "Al_to_that_A": 2.4, "over_the_lowest_form_eV": {"r²SCAN": 0.03}}, {"form": "E", "Al": {"height_A": 2.17, "neighbours_A": {"Cu": [2.5, 2.5, 2.53, 2.53, 2.54, 2.55, 2.56, 2.57, 2.58, 2.59, 2.61]}, "next_atom_beyond_those_A": 3.51, "Voronoi_volume_A3": 12.7, "from_the_nearest_Cu_site_A": 0.07, "Bader_charge_e": 1.66}, "emptiest_Cu_site_before_it_was_emptied": {"height_A": 1.19, "neighbours_A": {"Cu": [2.39, 2.49, 2.51, 2.51, 2.51, 2.51, 2.53, 2.53, 2.57, 2.59, 2.59]}, "next_atom_beyond_those_A": 3.48, "Voronoi_volume_A3": 11.8}, "nearest_atom_to_that_site_now_A": 2.21, "Al_to_that_A": 2.44, "over_the_lowest_form_eV": {"r²SCAN": 0.07}}, {"form": "F", "Al": {"height_A": 1.17, "neighbours_A": {"Cu": [2.39, 2.51, 2.52, 2.52, 2.53, 2.53, 2.55, 2.56, 2.57, 2.59, 2.61]}, "next_atom_beyond_those_A": 3.45, "Voronoi_volume_A3": 12.0, "from_the_nearest_Cu_site_A": 0.03, "Bader_charge_e": 1.69}, "emptiest_Cu_site_before_it_was_emptied": {"height_A": 1.19, "neighbours_A": {"Cu": [2.39, 2.49, 2.51, 2.51, 2.51, 2.51, 2.53, 2.53, 2.57, 2.59, 2.59]}, "next_atom_beyond_those_A": 3.48, "Voronoi_volume_A3": 11.8}, "nearest_atom_to_that_site_now_A": 2.2, "Al_to_that_A": 3.46, "over_the_lowest_form_eV": {"r²SCAN": 0.11}}, {"form": "G", "Al": {"height_A": 1.18, "neighbours_A": {"Cu": [2.41, 2.52, 2.52, 2.52, 2.53, 2.55, 2.55, 2.55, 2.56, 2.6, 2.62]}, "next_atom_beyond_those_A": 3.46, "Voronoi_volume_A3": 12.1, "from_the_nearest_Cu_site_A": 0.02, "Bader_charge_e": 1.7}, "emptiest_Cu_site_before_it_was_emptied": {"height_A": 1.19, "neighbours_A": {"Cu": [2.39, 2.49, 2.51, 2.51, 2.51, 2.51, 2.53, 2.53, 2.57, 2.59, 2.59]}, "next_atom_beyond_those_A": 3.48, "Voronoi_volume_A3": 11.8}, "nearest_atom_to_that_site_now_A": 2.21, "Al_to_that_A": 4.38, "over_the_lowest_form_eV": {"r²SCAN": 0.13}}, {"form": "H", "Al": {"height_A": 1.22, "neighbours_A": {"Cu": [2.42, 2.48, 2.49, 2.5, 2.53, 2.54, 2.56, 2.6, 2.62, 2.69]}, "next_atom_beyond_those_A": 3.42, "Voronoi_volume_A3": 13.2, "from_the_nearest_Cu_site_A": 0.1, "Bader_charge_e": 1.63}, "emptiest_Cu_site_before_it_was_emptied": {"height_A": 2.2, "neighbours_A": {"Cu": [2.49, 2.51, 2.51, 2.53, 2.53, 2.54, 2.54, 2.54, 2.54, 2.55, 2.57, 2.57]}, "next_atom_beyond_those_A": 3.55, "Voronoi_volume_A3": 11.5}, "nearest_atom_to_that_site_now_A": 2.41, "Al_to_that_A": 2.41, "over_the_lowest_form_eV": {"r²SCAN": 0.28}}, {"form": "I", "Al": {"height_A": 1.19, "neighbours_A": {"Cu": [2.41, 2.51, 2.51, 2.52, 2.53, 2.54, 2.54, 2.56, 2.58, 2.59, 2.6]}, "next_atom_beyond_those_A": 3.45, "Voronoi_volume_A3": 12.1, "from_the_nearest_Cu_site_A": 0.03, "Bader_charge_e": 1.7}, "emptiest_Cu_site_before_it_was_emptied": {"height_A": 2.2, "neighbours_A": {"Cu": [2.49, 2.51, 2.51, 2.53, 2.53, 2.54, 2.54, 2.54, 2.54, 2.55, 2.57, 2.57]}, "next_atom_beyond_those_A": 3.55, "Voronoi_volume_A3": 11.5}, "nearest_atom_to_that_site_now_A": 2.39, "Al_to_that_A": 3.52, "over_the_lowest_form_eV": {"r²SCAN": 0.28}}], "lowest_form_over_the_lowest_state_of_Al_here_eV": {"r²SCAN": 0.97, "PBEsol": 1.03, "RPBE": 0.83}, "main_hops": [{"hop": 1, "between_forms": ["D", "D"], "atoms_that_move_A": [["Al", 2.27]], "Al_at_the_top": {"height_A": 1.02, "neighbours_A": {"Cu": [2.37, 2.39, 2.4, 2.49, 2.5, 2.73, 2.73, 2.76, 2.76]}, "next_atom_beyond_those_A": 3.36, "Voronoi_volume_A3": 14.3, "Bader_charge_e": 1.63}, "top_over_its_two_ends_eV": {"r²SCAN": [0.23, 0.23]}, "top_over_the_lowest_form_eV": {"r²SCAN": 0.26}}, {"hop": 2, "between_forms": ["F", "B"], "atoms_that_move_A": [["Cu", 2.42]], "Cu_at_the_top": {"height_A": 1.05, "neighbours_A": {"Cu": [2.36, 2.38, 2.4, 2.55, 2.65, 2.67, 2.84, 2.87], "Al": [2.42]}, "next_atom_beyond_those_A": 3.15, "Voronoi_volume_A3": 14.1, "Bader_charge_e": -0.22}, "top_over_its_two_ends_eV": {"r²SCAN": [0.25, 0.34]}, "top_over_the_lowest_form_eV": {"r²SCAN": 0.35}}, {"hop": 3, "between_forms": ["F", "D"], "atoms_that_move_A": [["Cu", 2.02]], "Cu_at_the_top": {"height_A": 0.05, "neighbours_A": {"Cu": [2.37, 2.47, 2.49, 2.69, 2.75, 2.76, 3.01], "Al": [2.73]}, "next_atom_beyond_those_A": 3.04, "Voronoi_volume_A3": 15.3, "Bader_charge_e": 0.08}, "top_over_its_two_ends_eV": {"r²SCAN": [0.25, 0.33]}, "top_over_the_lowest_form_eV": {"r²SCAN": 0.36}}, {"hop": 4, "between_forms": ["H", "E"], "atoms_that_move_A": [["Al", 2.35]], "Al_at_the_top": {"height_A": 1.62, "neighbours_A": {"Cu": [2.37, 2.37, 2.37, 2.38, 2.65, 2.79, 2.81, 2.86]}, "next_atom_beyond_those_A": 3.22, "Voronoi_volume_A3": 14.7, "Bader_charge_e": 1.65}, "top_over_its_two_ends_eV": {"r²SCAN": [0.45, 0.66]}, "top_over_the_lowest_form_eV": {"r²SCAN": 0.73}}, {"hop": 5, "between_forms": ["D", "one that isn't listed"], "atoms_that_move_A": [["Cu", 2.41]], "Cu_at_the_top": {"height_A": 1.63, "neighbours_A": {"Cu": [2.36, 2.36, 2.36, 2.37]}, "next_atom_beyond_those_A": 2.64, "Voronoi_volume_A3": 14.5, "Bader_charge_e": 0.06}, "top_over_the_lowest_form_eV": {"r²SCAN": 0.78}}, {"hop": 6, "between_forms": ["one that isn't listed", "one that isn't listed"], "atoms_that_move_A": [["Cu", 2.42]], "Cu_at_the_top": {"height_A": 1.6, "neighbours_A": {"Cu": [2.36, 2.36, 2.36, 2.36, 2.64, 2.81, 2.82, 2.82]}, "next_atom_beyond_those_A": 3.18, "Voronoi_volume_A3": 14.5, "Bader_charge_e": 0.07}, "top_over_the_lowest_form_eV": {"r²SCAN": 0.81}}, {"hop": 7, "between_forms": ["one that isn't listed", "one that isn't listed"], "atoms_that_move_A": [["Cu", 2.42]], "Cu_at_the_top": {"height_A": 1.61, "neighbours_A": {"Cu": [2.36, 2.36, 2.36, 2.36]}, "next_atom_beyond_those_A": 2.65, "Voronoi_volume_A3": 14.5, "Bader_charge_e": 0.06}, "top_over_the_lowest_form_eV": {"r²SCAN": 0.82}}, {"hop": 8, "between_forms": ["G", "I"], "atoms_that_move_A": [["Cu", 2.42]], "Cu_at_the_top": {"height_A": 1.62, "neighbours_A": {"Cu": [2.35, 2.35, 2.36, 2.36, 2.63, 2.79, 2.82, 2.83]}, "next_atom_beyond_those_A": 3.17, "Voronoi_volume_A3": 14.5, "Bader_charge_e": 0.08}, "top_over_its_two_ends_eV": {"r²SCAN": [0.71, 0.56]}, "top_over_the_lowest_form_eV": {"r²SCAN": 0.84}}], "lowest_route_along_[1-10]": {"hops_in_a_repeat": 5, "repeat_A": {"[1-10]": 2.53, "[33-2]": 0.0}, "highest_hop": 3, "migration_barrier_eV": {"r²SCAN": 0.36, "PBEsol": 0.38, "RPBE": 0.29}}, "lowest_route_along_[33-2]": {"hops_in_a_repeat": 14, "repeat_A": {"[1-10]": 1.26, "[33-2]": 4.19}, "highest_hop": 8, "migration_barrier_eV": {"r²SCAN": 0.84, "PBEsol": 0.87, "RPBE": 0.7}}}, {"defect": "Al as an interstitial, or on a site beside an interstitial Cu atom", "searched": {"PET-MAD": {"starts": 121, "forms": 23, "paths": 225}, "r²SCAN": {"forms": 10, "paths": 7}}, "forms": [{"form": "A", "Al": {"height_A": 0.0, "neighbours_A": {"Cu": [2.57, 2.58, 2.61, 2.61, 2.65, 2.65, 2.65, 2.65, 2.65, 2.65, 2.65, 2.66, 2.73]}, "next_atom_beyond_those_A": 3.56, "Voronoi_volume_A3": 12.9, "from_the_nearest_Cu_site_A": 0.05, "Bader_charge_e": 1.59}, "Cu_atom_farthest_off_a_site": {"height_A": 0.0, "neighbours_A": {"Cu": [2.23, 2.23, 2.23, 2.23, 2.23, 2.24, 2.44, 2.44], "Al": [2.73]}, "next_atom_beyond_those_A": 3.53, "Voronoi_volume_A3": 9.7, "from_the_nearest_Cu_site_A": 1.88}, "Al_to_that_A": 2.73, "host_atoms_well_off_their_sites": 1, "over_the_lowest_form_eV": {"r²SCAN": 0.0}}, {"form": "B", "Al": {"height_A": 0.0, "neighbours_A": {"Cu": [2.47, 2.5, 2.58, 2.58, 2.59, 2.59, 2.59, 2.59, 2.6, 2.6, 2.65, 2.65]}, "next_atom_beyond_those_A": 3.55, "Voronoi_volume_A3": 12.4, "from_the_nearest_Cu_site_A": 0.04, "Bader_charge_e": 1.69}, "Cu_atom_farthest_off_a_site": {"height_A": 0.01, "neighbours_A": {"Cu": [2.22, 2.22, 2.23, 2.23, 2.23, 2.24, 2.45, 2.45, 2.69]}, "next_atom_beyond_those_A": 3.52, "Voronoi_volume_A3": 9.6, "from_the_nearest_Cu_site_A": 1.88}, "Al_to_that_A": 4.05, "host_atoms_well_off_their_sites": 1, "over_the_lowest_form_eV": {"r²SCAN": 0.02}}, {"form": "C", "Al": {"height_A": 0.0, "neighbours_A": {"Cu": [2.51, 2.51, 2.51, 2.52, 2.52, 2.57, 2.57, 2.58, 2.66, 2.67, 2.67, 2.67]}, "next_atom_beyond_those_A": 3.51, "Voronoi_volume_A3": 12.3, "from_the_nearest_Cu_site_A": 0.04, "Bader_charge_e": 1.68}, "Cu_atom_farthest_off_a_site": {"height_A": 0.0, "neighbours_A": {"Cu": [2.22, 2.22, 2.22, 2.23, 2.23, 2.24, 2.44, 2.45, 2.7]}, "next_atom_beyond_those_A": 3.53, "Voronoi_volume_A3": 9.6, "from_the_nearest_Cu_site_A": 1.88}, "Al_to_that_A": 3.82, "host_atoms_well_off_their_sites": 1, "over_the_lowest_form_eV": {"r²SCAN": 0.03}}, {"form": "D", "Al": {"height_A": 0.0, "neighbours_A": {"Cu": [2.26, 2.44, 2.44, 2.46, 2.58, 2.58, 2.58, 2.58, 2.67, 2.67, 2.78, 2.91, 2.91]}, "next_atom_beyond_those_A": 3.61, "Voronoi_volume_A3": 12.0, "from_the_nearest_Cu_site_A": 0.27, "Bader_charge_e": 1.79}, "Cu_atom_farthest_off_a_site": {"height_A": 0.0, "neighbours_A": {"Cu": [2.21, 2.21, 2.23, 2.24, 2.24, 2.46, 2.47, 2.66], "Al": [2.26]}, "next_atom_beyond_those_A": 3.48, "Voronoi_volume_A3": 9.7, "from_the_nearest_Cu_site_A": 1.86}, "Al_to_that_A": 2.26, "host_atoms_well_off_their_sites": 1, "over_the_lowest_form_eV": {"r²SCAN": 0.09}}, {"form": "E", "Al": {"height_A": 1.28, "neighbours_A": {"Cu": [2.26, 2.41, 2.42, 2.42, 2.51, 2.51, 2.56, 2.63, 2.65, 2.66, 2.93, 2.96]}, "next_atom_beyond_those_A": 3.29, "Voronoi_volume_A3": 11.8, "from_the_nearest_Cu_site_A": 0.26, "Bader_charge_e": 1.83}, "Cu_atom_farthest_off_a_site": {"height_A": 0.06, "neighbours_A": {"Cu": [2.22, 2.22, 2.23, 2.24, 2.24, 2.41, 2.48, 2.75], "Al": [2.26]}, "next_atom_beyond_those_A": 3.45, "Voronoi_volume_A3": 9.7, "from_the_nearest_Cu_site_A": 1.86}, "Al_to_that_A": 2.26, "host_atoms_well_off_their_sites": 1, "over_the_lowest_form_eV": {"r²SCAN": 0.13}}, {"form": "F", "Al": {"height_A": 0.0, "neighbours_A": {"Cu": [2.24, 2.24, 2.24, 2.24, 2.25, 2.26, 2.45, 2.45, 2.68]}, "next_atom_beyond_those_A": 3.54, "Voronoi_volume_A3": 9.8, "from_the_nearest_Cu_site_A": 1.91, "Bader_charge_e": 1.86}, "over_the_lowest_form_eV": {"r²SCAN": 0.42}}], "lowest_form_over_the_lowest_state_of_Al_here_eV": {"r²SCAN": 2.03, "PBEsol": 2.1, "RPBE": 1.78}, "main_hops": [{"hop": 1, "between_forms": ["C", "C"], "atoms_that_move_A": [["Cu", 2.14], ["Cu", 1.93], ["Cu", 1.93]], "Cu_at_the_top": {"height_A": 1.13, "neighbours_A": {"Cu": [2.2, 2.2, 2.33, 2.44, 2.44, 2.54, 2.76, 2.77], "Al": [2.27]}, "next_atom_beyond_those_A": 3.1, "Voronoi_volume_A3": 11.3, "Bader_charge_e": -0.43}, "top_over_its_two_ends_eV": {"r²SCAN": [0.69, 0.69]}, "top_over_the_lowest_form_eV": {"r²SCAN": 0.73}}, {"hop": 2, "between_forms": ["C", "F"], "atoms_that_move_A": [["Cu", 2.2], ["Cu", 1.91], ["Al", 1.87]], "Al_at_the_top": {"height_A": 0.21, "neighbours_A": {"Cu": [2.2, 2.24, 2.31, 2.33, 2.36, 2.52, 2.55, 2.62, 2.7]}, "next_atom_beyond_those_A": 2.96, "Voronoi_volume_A3": 11.3, "Bader_charge_e": 1.85}, "top_over_its_two_ends_eV": {"r²SCAN": [0.77, 0.38]}, "top_over_the_lowest_form_eV": {"r²SCAN": 0.8}}, {"hop": 3, "between_forms": ["D", "E"], "atoms_that_move_A": [["Al", 2.24], ["Cu", 1.97], ["Cu", 1.93]], "Al_at_the_top": {"height_A": 0.73, "neighbours_A": {"Cu": [2.22, 2.23, 2.25, 2.37, 2.44, 2.48, 2.5, 2.6, 2.64]}, "next_atom_beyond_those_A": 3.19, "Voronoi_volume_A3": 11.2, "Bader_charge_e": 1.82}, "top_over_its_two_ends_eV": {"r²SCAN": [0.8, 0.75]}, "top_over_the_lowest_form_eV": {"r²SCAN": 0.89}}, {"hop": 4, "between_forms": ["F", "one that isn't listed"], "atoms_that_move_A": [["Cu", 2.14], ["Cu", 1.92], ["Al", 1.9]], "Al_at_the_top": {"height_A": 0.73, "neighbours_A": {"Cu": [2.2, 2.22, 2.32, 2.32, 2.32, 2.57, 2.6, 2.65, 2.71, 2.75]}, "next_atom_beyond_those_A": 3.25, "Voronoi_volume_A3": 11.1, "Bader_charge_e": 1.85}, "top_over_the_lowest_form_eV": {"r²SCAN": 0.9}}], "lowest_route_along_[1-10]": {"hops_in_a_repeat": 3, "repeat_A": {"[1-10]": 2.53, "[33-2]": 0.0}, "highest_hop": 2, "migration_barrier_eV": {"r²SCAN": 0.8, "PBEsol": 0.79, "RPBE": 0.63}}, "lowest_route_along_[33-2]": {"hops_in_a_repeat": 6, "repeat_A": {"[1-10]": 1.27, "[33-2]": 4.19}, "highest_hop": 4, "migration_barrier_eV": {"r²SCAN": 0.9, "PBEsol": 0.9, "RPBE": 0.72}}}], "result": {"in the perfect crystal": {"carried_in_r²SCAN_by": "Al in place of Cu, with one Cu vacancy", "activation_energy_eV": {"r²SCAN": 1.88, "PBEsol": 1.98, "RPBE": 1.63}}, "along [1-10]": {"carried_in_r²SCAN_by": "Al in place of Cu, with one Cu vacancy", "activation_energy_eV": {"r²SCAN": 1.33, "PBEsol": 1.41, "RPBE": 1.12}}, "along [33-2]": {"carried_in_r²SCAN_by": "Al in place of Cu, with one Cu vacancy", "activation_energy_eV": {"r²SCAN": 1.81, "PBEsol": 1.9, "RPBE": 1.53}}, "segregation_energy_eV_negative_if_bound": {"r²SCAN": -0.09, "PBEsol": -0.11, "RPBE": -0.06}, "easiest_top_over_the_lowest_state_in_the_perfect_crystal_eV": {"r²SCAN": 1.24, "PBEsol": 1.29, "RPBE": 1.07}, "easiest_direction_less_the_perfect_crystal_eV": {"r²SCAN": -0.55, "PBEsol": -0.57, "RPBE": -0.51}, "agreement": "The methods agree on the sign. In r²SCAN, PBEsol and RPBE the activation energy is lower along the boundary. They span 0.06 eV, or 11% of the largest.", "with_the_segregation_energy_counted": {"about": "That difference plus the segregation energy is the change in the activation energy of the flux of Al, while it's dilute and in equilibrium with the perfect crystal. A strongly bound one soon fills its sites, and then gains less.", "easiest_direction_less_the_perfect_crystal_eV": {"r²SCAN": -0.64, "PBEsol": -0.69, "RPBE": -0.57}, "agreement": "The methods agree on the sign. In r²SCAN, PBEsol and RPBE that flux has a lower activation energy along the boundary. They span 0.12 eV, or 17% of the largest."}, "log10_rates": {"about": "The common logarithm of (kT/h) exp(−E/kT), per second, with that activation energy as E. The prefactor is assumed, and entropies and correlation are left out, so it may be off by a few powers of ten.", "at_100_C": {"easiest direction": {"r²SCAN": -5.1, "PBEsol": -6.2, "RPBE": -2.2, "spread": 4.0}, "perfect crystal": {"r²SCAN": -12.5, "PBEsol": -13.9, "RPBE": -9.1, "spread": 4.8}}, "at_400_C": {"easiest direction": {"r²SCAN": 3.2, "PBEsol": 2.6, "RPBE": 4.8, "spread": 2.2}, "perfect crystal": {"r²SCAN": -0.9, "PBEsol": -1.7, "RPBE": 0.9, "spread": 2.6}}}}, "structures": {"of": "Al in place of Cu, with one Cu vacancy, at the boundary, relaxed in r²SCAN", "cell_A": [[5.0567, -8.3857, 0.0], [5.0567, 8.3857, 0.0], [0.0, 0.0, 24.0057]], "boundary_at_z_A": 12.0, "symbols": "Cu Cu Cu Cu Cu Cu Cu Cu Cu Cu Cu Cu Cu Cu Cu Cu Cu Cu Cu Cu Cu Cu Cu Cu Cu Cu Cu Cu Cu Cu Cu Cu Cu Cu Cu Cu Cu Cu Cu Cu Cu Cu Cu Cu Cu Cu Cu Cu Cu Cu Cu Cu Cu Cu Cu Cu Cu Cu Cu Cu Cu Cu Cu Cu Cu Cu Cu Cu Cu Cu Cu Cu Cu Cu Cu Cu Cu Cu Cu Cu Cu Cu Cu Cu Cu Cu Cu Cu Cu Cu Cu Cu Cu Cu Cu Cu Cu Cu Cu Cu Cu Cu Cu Cu Cu Cu Cu Cu Cu Cu Cu Cu Cu Cu Cu Cu Cu Cu Cu Cu Cu Cu Cu Cu Cu Cu Cu Cu Cu Cu Cu Cu Cu Cu Cu Cu Cu Cu Cu Cu Cu Cu Cu Cu Cu Cu Cu Cu Cu Cu Cu Cu Cu Cu Cu Cu Cu Cu Cu Cu Cu Cu Cu Cu Cu Cu Cu Cu Cu Cu Cu Cu Cu Cu Al", "lowest_form_A": [[3.16, 2.12, 0.0], [1.9, 0.2, 1.2], [1.9, 0.2, 22.81], [5.69, 2.12, 0.0], [4.42, 0.2, 1.2], [4.42, 0.2, 22.81], [6.95, 6.31, 0.0], [5.69, 4.39, 1.2], [5.69, 4.39, 22.81], [6.95, -2.08, 0.0], [5.69, -4.0, 1.2], [5.69, -4.0, 22.81], [8.22, 2.12, 0.0], [6.95, 0.2, 1.2], [6.95, 0.2, 22.81], [9.48, 6.31, 0.0], [8.22, 4.39, 1.2], [8.22, 4.39, 22.81], [9.48, -2.08, 0.0], [8.22, -4.0, 1.2], [8.22, -4.0, 22.81], [10.75, 2.12, 0.0], [9.48, 0.2, 1.2], [9.48, 0.2, 22.81], [1.9, 2.47, 2.2], [0.63, 0.57, 3.33], [3.16, 2.85, 4.37], [1.9, 0.95, 5.47], [1.91, 3.23, 6.53], [0.65, 1.33, 7.63], [3.18, 3.6, 8.67], [1.94, 1.68, 9.8], [1.92, 3.99, 10.8], [1.92, 4.0, 13.2], [1.94, 1.69, 14.19], [3.18, 3.61, 15.33], [0.66, 1.33, 16.37], [1.91, 3.23, 17.48], [1.91, 0.95, 18.53], [3.17, 2.85, 19.63], [0.64, 0.57, 20.68], [1.9, 2.47, 21.8], [4.43, 2.47, 2.2], [3.16, 0.57, 3.32], [5.7, 2.85, 4.37], [4.43, 0.95, 5.47], [4.43, 3.23, 6.52], [3.17, 1.33, 7.63], [5.7, 3.61, 8.67], [4.43, 1.69, 9.81], [4.45, 3.98, 10.8], [3.2, 2.11, 11.98], [4.46, 3.99, 13.2], [4.44, 1.7, 14.18], [5.7, 3.61, 15.33], [3.18, 1.34, 16.38], [4.44, 3.23, 17.48], [4.43, 0.95, 18.54], [5.7, 2.85, 19.63], [3.16, 0.57, 20.68], [4.43, 2.47, 21.8], [5.69, 6.66, 2.21], [4.43, 4.76, 3.33], [6.96, 7.04, 4.38], [5.7, 5.14, 5.48], [5.7, 7.42, 6.53], [4.44, 5.52, 7.63], [6.98, 7.81, 8.7], [5.71, 5.9, 9.8], [5.75, 8.15, 10.8], [4.44, 6.26, 12.0], [5.72, 8.15, 13.2], [5.71, 5.9, 14.21], [6.99, 7.81, 15.3], [4.44, 5.52, 16.38], [5.71, 7.43, 17.47], [5.7, 5.14, 18.53], [6.96, 7.04, 19.63], [4.43, 4.76, 20.68], [5.69, 6.66, 21.8], [5.69, -1.72, 2.21], [4.43, -3.62, 3.33], [6.96, -1.34, 4.38], [5.69, -3.24, 5.48], [5.7, -0.96, 6.54], [4.43, -2.85, 7.65], [6.96, -0.58, 8.69], [5.7, -2.47, 9.8], [5.66, -0.2, 10.82], [4.46, -2.14, 12.0], [5.72, -0.21, 13.19], [5.71, -2.48, 14.2], [6.97, -0.58, 15.33], [4.44, -2.85, 16.36], [5.69, -0.96, 17.46], [5.7, -3.24, 18.52], [6.96, -1.34, 19.63], [4.43, -3.62, 20.67], [5.69, -1.72, 21.8], [6.95, 2.47, 2.2], [5.69, 0.57, 3.33], [8.22, 2.85, 4.38], [6.96, 0.95, 5.48], [6.96, 3.23, 6.54], [5.69, 1.33, 7.64], [8.23, 3.62, 8.68], [6.96, 1.71, 9.8], [6.97, 3.99, 10.81], [5.7, 2.06, 12.0], [6.97, 3.98, 13.2], [6.97, 1.71, 14.21], [8.23, 3.62, 15.33], [5.7, 1.33, 16.37], [6.96, 3.24, 17.47], [6.96, 0.95, 18.53], [8.22, 2.85, 19.63], [5.69, 0.57, 20.68], [6.96, 2.47, 21.8], [8.22, 6.66, 2.2], [6.96, 4.76, 3.33], [9.49, 7.04, 4.38], [8.22, 5.14, 5.48], [8.23, 7.43, 6.54], [6.97, 5.53, 7.64], [9.48, 7.82, 8.71], [8.23, 5.96, 9.84], [6.96, 6.23, 12.0], [8.24, 8.19, 13.01], [8.23, 5.93, 14.17], [9.48, 7.82, 15.28], [6.97, 5.53, 16.36], [8.23, 7.43, 17.46], [8.23, 5.14, 18.52], [9.49, 7.04, 19.63], [6.96, 4.76, 20.68], [8.22, 6.66, 21.8], [8.22, -1.72, 2.21], [6.95, -3.62, 3.33], [9.49, -1.34, 4.38], [8.22, -3.24, 5.47], [8.22, -0.96, 6.54], [6.96, -2.86, 7.63], [9.5, -0.58, 8.68], [8.24, -2.48, 9.79], [8.23, -0.21, 10.81], [6.98, -2.12, 12.0], [8.24, -0.21, 13.2], [8.24, -2.48, 14.2], [9.5, -0.58, 15.34], [6.97, -2.86, 16.37], [8.23, -0.96, 17.48], [8.23, -3.24, 18.53], [9.49, -1.34, 19.63], [6.96, -3.62, 20.68], [8.22, -1.72, 21.8], [9.48, 2.47, 2.21], [8.22, 0.57, 3.33], [10.75, 2.85, 4.38], [9.49, 0.95, 5.48], [9.49, 3.23, 6.54], [8.23, 1.33, 7.64], [10.76, 3.61, 8.67], [9.5, 1.7, 9.8], [9.49, 4.0, 10.8], [8.22, 2.08, 12.0], [9.5, 3.99, 13.2], [9.5, 1.71, 14.22], [10.77, 3.62, 15.33], [8.23, 1.33, 16.38], [9.49, 3.24, 17.47], [9.49, 0.95, 18.53], [10.75, 2.85, 19.63], [8.22, 0.57, 20.68], [9.48, 2.47, 21.8], [0.66, 2.04, 12.0]], "top_of_the_easiest_route_A": [[3.16, 2.12, 0.0], [1.9, 0.2, 1.2], [1.9, 0.2, 22.81], [5.69, 2.12, 0.0], [4.42, 0.2, 1.2], [4.42, 0.2, 22.81], [6.95, 6.31, 0.0], [5.69, 4.39, 1.2], [5.69, 4.39, 22.81], [6.95, -2.08, 0.0], [5.69, -4.0, 1.2], [5.69, -4.0, 22.81], [8.22, 2.12, 0.0], [6.95, 0.2, 1.2], [6.95, 0.2, 22.81], [9.48, 6.31, 0.0], [8.22, 4.39, 1.2], [8.22, 4.39, 22.81], [9.48, -2.08, 0.0], [8.22, -4.0, 1.2], [8.22, -4.0, 22.81], [10.75, 2.12, 0.0], [9.48, 0.2, 1.2], [9.48, 0.2, 22.81], [1.9, 2.47, 2.21], [0.64, 0.57, 3.33], [3.17, 2.85, 4.38], [1.91, 0.95, 5.48], [1.91, 3.23, 6.53], [0.65, 1.32, 7.63], [3.2, 3.62, 8.69], [1.93, 1.69, 9.78], [0.65, 2.07, 12.01], [2.01, 3.96, 13.21], [1.93, 1.7, 14.23], [3.21, 3.62, 15.32], [0.65, 1.32, 16.38], [1.92, 3.22, 17.47], [1.91, 0.94, 18.53], [3.17, 2.85, 19.63], [0.64, 0.57, 20.68], [1.9, 2.47, 21.8], [4.43, 2.47, 2.2], [3.17, 0.57, 3.33], [5.7, 2.85, 4.38], [4.43, 0.95, 5.48], [4.44, 3.24, 6.54], [3.18, 1.34, 7.64], [5.68, 3.63, 8.7], [4.44, 1.78, 9.86], [4.46, 4.1, 11.96], [3.16, 1.97, 12.02], [4.45, 1.76, 14.16], [5.69, 3.62, 15.3], [3.19, 1.33, 16.36], [4.45, 3.23, 17.46], [4.44, 0.94, 18.52], [5.7, 2.85, 19.63], [3.17, 0.57, 20.68], [4.43, 2.47, 21.8], [5.69, 6.66, 2.21], [4.43, 4.76, 3.33], [6.96, 7.04, 4.38], [5.7, 5.14, 5.47], [5.7, 7.42, 6.53], [4.44, 5.53, 7.64], [6.97, 7.79, 8.68], [5.68, 5.87, 9.85], [5.73, 8.2, 10.8], [4.45, 6.46, 12.01], [5.74, 8.2, 13.21], [5.69, 5.87, 14.16], [6.97, 7.78, 15.33], [4.45, 5.52, 16.36], [5.7, 7.42, 17.48], [5.7, 5.14, 18.53], [6.96, 7.04, 19.63], [4.43, 4.76, 20.68], [5.69, 6.66, 21.8], [5.69, -1.72, 2.21], [4.43, -3.62, 3.34], [6.96, -1.34, 4.38], [5.7, -3.24, 5.49], [5.7, -0.96, 6.54], [4.43, -2.86, 7.64], [6.97, -0.58, 8.68], [5.71, -2.49, 9.81], [5.7, -0.22, 10.81], [4.45, -2.13, 12.01], [5.71, -0.22, 13.21], [5.73, -2.5, 14.2], [6.98, -0.59, 15.33], [4.44, -2.87, 16.36], [5.71, -0.97, 17.46], [5.7, -3.25, 18.52], [6.96, -1.35, 19.63], [4.43, -3.63, 20.67], [5.69, -1.72, 21.8], [6.96, 2.47, 2.21], [5.69, 0.57, 3.33], [8.22, 2.85, 4.38], [6.96, 0.95, 5.48], [6.96, 3.23, 6.54], [5.69, 1.34, 7.66], [8.22, 3.61, 8.69], [6.96, 1.72, 9.79], [6.89, 3.96, 10.82], [5.75, 1.98, 12.01], [6.92, 3.96, 13.19], [6.97, 1.71, 14.22], [8.23, 3.61, 15.32], [5.7, 1.33, 16.36], [6.97, 3.23, 17.46], [6.96, 0.94, 18.52], [8.23, 2.85, 19.62], [5.69, 0.56, 20.68], [6.96, 2.47, 21.8], [8.22, 6.66, 2.2], [6.96, 4.76, 3.33], [9.49, 7.04, 4.38], [8.22, 5.14, 5.48], [8.23, 7.42, 6.54], [6.95, 5.52, 7.64], [9.49, 7.81, 8.69], [8.22, 5.88, 9.81], [8.24, 8.16, 10.81], [6.97, 6.24, 12.01], [8.25, 8.15, 13.21], [8.23, 5.88, 14.2], [9.5, 7.8, 15.32], [6.96, 5.51, 16.36], [8.23, 7.42, 17.47], [8.23, 5.14, 18.52], [9.49, 7.04, 19.63], [6.96, 4.76, 20.68], [8.22, 6.66, 21.8], [8.22, -1.72, 2.21], [6.96, -3.62, 3.33], [9.49, -1.34, 4.38], [8.23, -3.24, 5.48], [8.23, -0.96, 6.54], [6.98, -2.86, 7.64], [9.5, -0.59, 8.69], [8.27, -2.5, 9.84], [8.22, -0.17, 10.8], [7.0, -2.13, 12.01], [8.22, -0.18, 13.21], [8.27, -2.51, 14.18], [9.51, -0.6, 15.32], [6.99, -2.87, 16.36], [8.24, -0.97, 17.47], [8.23, -3.25, 18.53], [9.49, -1.35, 19.63], [6.96, -3.63, 20.68], [8.22, -1.72, 21.8], [9.48, 2.47, 2.2], [8.22, 0.57, 3.33], [10.75, 2.85, 4.38], [9.49, 0.95, 5.47], [9.49, 3.23, 6.54], [8.23, 1.33, 7.64], [10.77, 3.61, 8.68], [9.5, 1.71, 9.8], [9.48, 3.98, 10.81], [8.24, 2.08, 12.01], [9.52, 3.98, 13.2], [9.51, 1.71, 14.21], [10.78, 3.6, 15.32], [8.24, 1.32, 16.37], [9.5, 3.23, 17.46], [9.49, 0.94, 18.53], [10.76, 2.85, 19.62], [8.22, 0.57, 20.68], [9.48, 2.47, 21.8], [1.98, 3.96, 10.83]]}, "run_times": ["search for forms and paths on the learned potential PET-MAD, 19 runs (107 to 177 atoms): 2 to 5,005 s each on 8 vCPUs (AMD EPYC, Intel Xeon).", "search for forms and paths on the learned potential PET-MAD, 2 runs (175 to 177 atoms): 884 to 2,148 s each on 16 vCPUs (AMD EPYC, Intel Xeon).", "r²SCAN relaxations of forms, paths and saddles in the DFT code, 55 runs (175 to 177 atoms): 88 to 2,357 s each on 16 vCPUs (AMD EPYC, Intel Xeon).", "r²SCAN single point, with a search for lower electronic states, in the DFT code, 31 runs (107 to 177 atoms): 43 to 74 s each on one H100.", "PBEsol stresses of the perfect crystal, for its lattice, in the DFT code (1 atoms): 4 s on 16 vCPUs (AMD EPYC).", "PBEsol single point, with a search for lower electronic states, in the DFT code, 12 runs (175 to 177 atoms): 25 to 37 s each on one H100.", "RPBE stresses of the perfect crystal, for its lattice, in the DFT code (1 atoms): 5 s on 16 vCPUs (AMD EPYC).", "RPBE single point, with a search for lower electronic states, in the DFT code, 12 runs (175 to 177 atoms): 26 to 45 s each on one H100.", "r²SCAN single point, with a search for lower electronic states, in the DFT code, 2 runs (108 to 176 atoms): 371 to 789 s each on 16 vCPUs (AMD EPYC).", "PBEsol single point, with a search for lower electronic states, in the DFT code (176 atoms): 521 s on 16 vCPUs (AMD EPYC).", "RPBE single point, with a search for lower electronic states, in the DFT code (176 atoms): 469 s on 16 vCPUs (AMD EPYC).", "r²SCAN relaxations of forms, paths and saddles in the DFT code, 8 runs (107 to 108 atoms): 97 to 443 s each on 8 vCPUs (AMD EPYC).", "r²SCAN single point, with a search for lower electronic states, in the DFT code, 4 runs (107 to 108 atoms): 30 to 36 s each on one H200.", "PBEsol single point, with a search for lower electronic states, in the DFT code, 5 runs (107 to 108 atoms): 311 to 351 s each on 8 vCPUs (AMD EPYC).", "RPBE single point, with a search for lower electronic states, in the DFT code, 5 runs (107 to 108 atoms): 339 to 349 s each on 8 vCPUs (AMD EPYC)."]}